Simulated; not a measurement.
{"property": "nucleation of a metal on a surface: a small cluster, flat against heaped", "metal": "Ti", "atoms": 2, "substrate": "W(110)", "series": ["Ti clusters on W(110), by the number of atoms", "Clusters of 2 atoms on W(110), by the metal", "Clusters of 2 Ti atoms, by the substrate"], "slab": "The slab was cut from the bulk crystal, and its lowest 48 atoms are held. Its cell has 96 atoms.", "method": "Plane-wave PAW DFT, with a dipole correction, a 3×3 k-mesh and 0.15 eV of Gaussian smearing, from which the energies are extrapolated to none. r²SCAN+rVV10 (cutoff 450 eV) chose the structures. RPBE (420 eV) and PBEsol (420 eV) relaxed those again wherever they give a value, with no wider search. Each of these has its own lattice constant. In the DFT code each final energy had a search for lower electronic states with collinear spins, which doesn't try every magnetic order. There is no spin–orbit, zero-point or thermal term, and no vibrations were calculated. The free atom is in each method's lowest state, which needn't be the real atom's.", "search": "The learned potentials PET-MAD-S v1.6.0 and PET-OMat-S v1.0.0 (with D3) relaxed 200 random, grown and altered starts, and any that split or came within 4.3 Å of its periodic image was dropped. r²SCAN+rVV10 at 450 eV on a 2×2 k-mesh shifted off Γ began to relax 4 of their low structures, and went on with 2, of which 2 had the full settings. A potential also chose some of the relaxations' steps, but every structure here ends on DFT's own forces (at most 0.06 eV/Å, or 0.08 in the other relaxed methods).", "definitions": "A cluster is heaped if an atom sits on top of others, or stands over 1.2 Å above one and clearly further from the slab, so an upright one counts. Any other is called flat, and can be tilted, puckered or even three-dimensional. Either may be a saddle. One under which a bond of the slab has parted counts apart, as reacted. Reactions, alloying and defects weren't searched for. But for their difference, the energies are of the lower of flat and heaped, and a positive binding is a gain.", "known_errors": "This method missed our own marks against measurements. In r²SCAN+rVV10, dimers' binding on metals had a median error of 47% (0.09 eV; always guessing the measured median gives 34%), too strong in 6 of 14, with the right sign in 10 of 11 changes over 0.1 eV. Lone atoms' binding, nearly all on metals, had a median error of 26% (0.53 eV; always guessing the measured median gives 15%), too strong in 21 of 26, with the right sign in 48 of 62 changes over 0.1 eV. Whether the flat cluster of six is the lower gave the observed wetting in 50 of 59 pairs, and wrongly said 'wets' in 9 and 'does not wet' in 0, while guessing that metals alone are wetted gets 50. No nitride, silica or passivated face was among these. A search of twice the effort from another seed, on 25 random pairs of this sort, ended over 0.1 eV lower for 8 of 129 structures and as much higher for 1 (by at most 1.2 eV, or 11% of that one's binding against free atoms). It found 6 forms that the first hadn't, and missed 3. With a denser mesh (and a metal one layer thicker) or a wider sheet, the binding per atom of 12 clusters of four against free atoms moved by at most 0.09 eV (2%). Heaped less flat moved by at most 0.11 eV (10% of its mean size), but for one case whose new search missed the lowest heap, by 2.0 eV.", "energies_eV": {"binding per atom, against lone adatoms": {"r²SCAN+rVV10": 0.01, "RPBE": 0.1, "PBEsol": 0.16}, "binding of the last atom, against a lone adatom": {"r²SCAN+rVV10": 0.03, "RPBE": 0.2, "PBEsol": 0.32}, "energy per atom over the bulk metal": {"r²SCAN+rVV10": -0.28, "RPBE": -0.21, "PBEsol": -0.18}, "binding per atom, against free atoms": {"r²SCAN+rVV10": 5.16, "RPBE": 5.02, "PBEsol": 6.0}}, "agreement_on_the_sign": {"binding per atom, against lone adatoms": "too close to tell, as a value is within 0.04 eV of zero"}, "forms_not_found": {"heaped": "The potentials' search gave no heaped structure, so DFT tried none."}, "structures_in_r²SCAN+rVV10": {"surface_cell_ang": [[10.95, -7.74], [7.3, 10.33]], "flat": {"shape": "a line", "raised_atoms": 0, "distances_between_neighbours_ang": [2.99], "each_atom's_nearest_in_the_slab_ang": ["W 2.54, W 2.60, W 2.90", "W 2.54, W 2.60, W 2.90"], "heights_over_the_clean_slab's_highest_atom_but_H_ang": [2.02, 2.02], "largest_move_of_a_slab_atom_but_H_ang": 0.08, "bader_charge_e": 1.54, "atoms'_Hirshfeld_moments_muB": [-1.0, 1.0], "moment_of_the_cell_muB": 0.0, "work_function_eV": 4.09, "binding_within_the_cluster_lifted_off_and_frozen_eV": 1.17, "binding_of_that_frozen_cluster_to_the_slab_eV": 9.14, "distance_to_its_periodic_image_ang": 11.1, "atoms_from_its_middle_ang": ["Ti 0.45 -1.43 0.00", "Ti -0.45 1.43 0.00"], "nearest_slab_atoms_ang": ["W -0.47 -2.62 -2.05", "W 0.47 2.62 -2.04", "W 1.37 0.03 -1.95", "W -1.37 -0.03 -1.95", "W 2.26 -2.56 -1.96", "W -2.26 2.56 -1.96"]}}, "lone_adatom": {"binding_against_the_free_atom_eV": {"r²SCAN+rVV10": 5.14, "RPBE": 4.92, "PBEsol": 5.85}, "in_r²SCAN+rVV10": {"each_atom's_nearest_in_the_slab_ang": ["W 2.57, W 2.57, W 2.93, W 2.93"], "heights_over_the_clean_slab's_highest_atom_but_H_ang": [2.0], "largest_move_of_a_slab_atom_but_H_ang": 0.07, "bader_charge_e": 0.85, "atoms'_Hirshfeld_moments_muB": [1.2], "moment_of_the_cell_muB": 1.5, "work_function_eV": 4.42}}, "free_atom's_unpaired_electrons": {"r²SCAN+rVV10": 4.0, "RPBE": 3.7, "PBEsol": 4.0}, "bulk_metal_cohesive_energy_eV": {"r²SCAN+rVV10": 4.87, "RPBE": 4.81, "PBEsol": 5.82}, "clean_slab_in_r²SCAN+rVV10": {"work_function_eV": 4.98}, "run_times": ["search for a cluster's structures on the learned potential PET-MAD-S v1.6.0, 2 runs (97 to 98 atoms): 182 to 330 s each on 8 vCPUs (AMD EPYC).", "search for a cluster's structures on the learned potential PET-OMat-S v1.0.0, 2 runs (97 to 98 atoms): 83 to 437 s each on 8 vCPUs (AMD EPYC).", "r²SCAN+rVV10 points of a first look at a cluster (first steps chosen on PET-MAD-S v1.6.0, corrected to them), in the DFT code, 3 runs (97 to 98 atoms): 284 to 1,604 s each on 16 vCPUs (Intel Xeon).", "r²SCAN+rVV10 points of a first look at a cluster (first steps chosen on PET-OMat-S v1.0.0, corrected to them), in the DFT code, 3 runs (97 to 98 atoms): 255 to 653 s each on 16 vCPUs (AMD EPYC).", "r²SCAN+rVV10 points that relax a cluster, with the search for lower states (first steps chosen on PET-MAD-S v1.6.0, corrected to them), in the DFT code (98 atoms): 1,187 s on 32 vCPUs (AMD EPYC).", "r²SCAN+rVV10 points that relax a cluster, with the search for lower states (first steps chosen on PET-OMat-S v1.0.0, corrected to them), in the DFT code, 2 runs (97 to 98 atoms): 510 to 1,113 s each on 32 vCPUs (AMD EPYC).", "RPBE points that relax a cluster, with the search for lower states (first steps chosen on PET-MAD-S v1.6.0, corrected to them), in the DFT code (98 atoms): 457 s on 32 vCPUs (AMD EPYC).", "PBEsol points that relax a cluster, with the search for lower states (first steps chosen on PET-MAD-S v1.6.0, corrected to them), in the DFT code (98 atoms): 450 s on 32 vCPUs (AMD EPYC).", "r²SCAN+rVV10 single points of a cluster lifted off its slab, with the search for lower states, in the DFT code (2 atoms): 114 s on 8 vCPUs (AMD EPYC).", "r²SCAN+rVV10 relaxation of a bulk metal in the DFT code, 2 runs (1 to 2 atoms): 9 to 12 s each on 8 vCPUs (AMD EPYC).", "r²SCAN+rVV10 relaxation of a clean slab (96 atoms): 824 s on 16 vCPUs (AMD EPYC).", "test of whether clusters break a slab's bonds, on the learned potential PET-MAD-S v1.6.0 (100 atoms): 92 s on 4 vCPUs (AMD EPYC).", "test of whether clusters break a slab's bonds, on the learned potential PET-OMat-S v1.0.0 (100 atoms): 107 s on 4 vCPUs (AMD EPYC).", "RPBE relaxation of a bulk metal in the DFT code, 2 runs (1 to 2 atoms): 7 to 9 s each on 8 vCPUs (AMD EPYC).", "RPBE relaxation of a clean slab, 2 runs (96 atoms): 51 to 426 s each on 16 vCPUs (AMD EPYC).", "RPBE points that relax a cluster, with the search for lower states (first steps chosen on PET-OMat-S v1.0.0, corrected to them), in the DFT code (97 atoms): 229 s on 32 vCPUs (AMD EPYC).", "PBEsol relaxation of a bulk metal in the DFT code, 2 runs (1 to 2 atoms): 8 to 9 s each on 8 vCPUs (AMD EPYC).", "PBEsol relaxation of a clean slab, 2 runs (96 atoms): 50 to 368 s each on 16 vCPUs (AMD EPYC).", "PBEsol points that relax a cluster, with the search for lower states (first steps chosen on PET-OMat-S v1.0.0, corrected to them), in the DFT code (97 atoms): 236 s on 32 vCPUs (AMD EPYC).", "r²SCAN+rVV10 single point of a clean slab, with the search for lower states, in the DFT code (96 atoms): 764 s on 16 vCPUs (AMD EPYC).", "r²SCAN+rVV10 states of a free atom in the DFT code (1 atoms): 146 s on 8 vCPUs (AMD EPYC).", "RPBE single point of a clean slab, with the search for lower states, in the DFT code (96 atoms): 435 s on 16 vCPUs (AMD EPYC).", "RPBE states of a free atom in the DFT code (1 atoms): 65 s on 8 vCPUs (AMD EPYC).", "PBEsol single point of a clean slab, with the search for lower states, in the DFT code (96 atoms): 374 s on 16 vCPUs (AMD EPYC).", "PBEsol states of a free atom in the DFT code (1 atoms): 24 s on 8 vCPUs (AMD EPYC)."]}